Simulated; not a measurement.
{"property": "segregation of a dopant, solute or vacancy to a planar fault", "host": "SiC", "host_structure": "4H", "fault": "quadruple Shockley stacking fault (4,4) on (0 0 0 1)", "guest": "Te on a site of Si, neutral", "series": ["Guests on sites of Si at the quadruple Shockley stacking fault (4,4) on (0 0 0 1) in 4H-SiC"], "definition": "A segregation energy is that of the cell with the guest at a site, less that with it at the reference, 13.5 Å from the fault's middle. A negative one means that the fault binds the guest. The fault's numbers are Zhdanov's, counted towards the Si face. The record is for this charge alone, which needn't be the stable one. The perfect crystal has two unlike sites, and the reference is the lower, which is cubic. Far from the fault the hexagonal one lies 0.000 eV higher in r²SCAN, and that much of such a site's energy isn't the fault's doing.", "method": "r²SCAN, with plane waves and PAW, in a fixed periodic cell of 288 sites, in which the faults lie 30 Å apart and the guest 10.7 Å from its images. The learned potential PET-MAD, which knows no charge, relaxed 24 starts, with the guest or its neighbours pushed off each site. r²SCAN relaxed every atom, from each ideal site, and from six pushes of the guest or a neighbour, shaken and without symmetry. The plane waves faded out smoothly about a cutoff of 390 eV, with Gaussian smearing of 0.01 eV, and energies are taken to zero width. The k-mesh was 2×2×1, shifted off Γ. The DFT code's search for lower electronic states ran on each final structure, and included magnetic ones. HSE06 and PBEsol repeated the main sites as single points on r²SCAN's structures, at 390 and 390 eV. The structures were scaled by 1.000 for PBEsol, which brings the pure host to that functional's own volume. There is no spin–orbit coupling, and no vibration or temperature. Neighbours are listed out to 2.30 Å, or to 1.22 times the nearest one's distance if that is more.", "known_errors": "No segregation energy has been checked against a measurement. Wider or longer cells moved ten guests' energies by 0.003 eV (3%) on average, and at most by 0.019. A search with about three times the starts, and harder shakes, changed one of 32 cases drawn at random by over 0.01 eV: an interstitial H, by 0.08. None of those guests had a lone pair.", "segregation_energy_on_the_site_nearest_the_fault's_middle_eV": {"r2SCAN": -0.148, "HSE06": -0.123, "PBEsol": -0.145}, "lowest_site_near_the_fault": {"height_ang": 4.09}, "sites": [{"height_ang": -0.95, "segregation_energy_eV": {"r2SCAN": -0.148, "HSE06": -0.123, "PBEsol": -0.145}, "r2SCAN": {"without_the_guest": {"stacking": "hexagonal", "neighbours_ang": "3 C at 1.886, 1 C at 1.894", "bader_charge_e": 2.89}, "neighbours_ang": "3 C at 2.090, 1 C at 2.261", "move_off_the_site_ang": 0.35, "bader_charge_e": 1.22, "gap_on_a_mesh_that_misses_the_band_edges_eV": 0.57}}, {"height_ang": 1.57, "r2SCAN": {"without_the_guest": {"stacking": "cubic", "neighbours_ang": "4 C at 1.885", "bader_charge_e": 2.9}, "neighbours_ang": "1 C at 2.101, 2 C at 2.112, 1 C at 2.209", "move_off_the_site_ang": 0.34, "bader_charge_e": 1.26, "gap_on_a_mesh_that_misses_the_band_edges_eV": 0.56}}, {"height_ang": -3.47, "r2SCAN": {"without_the_guest": {"stacking": "cubic", "neighbours_ang": "4 C at 1.885", "bader_charge_e": 2.89}, "neighbours_ang": "2 C at 2.084, 1 C at 2.098, 1 C at 2.231", "move_off_the_site_ang": 0.33, "bader_charge_e": 1.23, "gap_on_a_mesh_that_misses_the_band_edges_eV": 0.62}}, {"height_ang": 4.09, "r2SCAN": {"without_the_guest": {"stacking": "cubic", "neighbours_ang": "3 C at 1.884, 1 C at 1.889", "bader_charge_e": 2.89}, "neighbours_ang": "2 C at 2.085, 1 C at 2.092, 1 C at 2.231", "move_off_the_site_ang": 0.33, "bader_charge_e": 1.24, "gap_on_a_mesh_that_misses_the_band_edges_eV": 0.63}}, {"height_ang": -13.54, "role": "the reference", "stands_at_eV": 0.0, "r2SCAN": {"without_the_guest": {"stacking": "cubic", "neighbours_ang": "4 C at 1.885", "bader_charge_e": 2.9}, "neighbours_ang": "1 C at 2.115, 2 C at 2.123, 1 C at 2.210", "move_off_the_site_ang": 0.34, "bader_charge_e": 1.24, "gap_on_a_mesh_that_misses_the_band_edges_eV": 0.59}}, {"height_ang": 14.16, "segregation_energy_eV": {"r2SCAN": 0.0}, "r2SCAN": {"without_the_guest": {"stacking": "hexagonal", "neighbours_ang": "3 C at 1.886, 1 C at 1.894", "bader_charge_e": 2.89}, "neighbours_ang": "3 C at 2.100, 1 C at 2.265", "move_off_the_site_ang": 0.36, "bader_charge_e": 1.19, "gap_on_a_mesh_that_misses_the_band_edges_eV": 0.58}}], "relaxation_volume_at_the_reference_from_the_cell's_pressure_r2SCAN_ang3": 11.2, "clean_fault_r2SCAN": {"energy_mJ_per_m2": -3.6, "expansion_along_the_normal_ang": -0.014, "volume_for_each_site_ang3": 10.33}, "perfect_crystal_r2SCAN": {"space_group": "P6_3mc (186)", "unstrained_cell_to_which_the_indices_refer": {"a_ang": 3.078, "b_ang": 3.078, "c_ang": 10.076, "alpha": 90.0, "beta": 90.0, "gamma": 120.0}, "bulk_modulus_at_fixed_shape_and_sites_GPa": 227, "unstrained_gap_eV": 2.61}, "structures_r2SCAN": {"about": "The atoms are those nearest the guest, in Å from it, with z along the fault's normal.", "cell_ang": [[9.233, -5.331, 0.0], [0.0, 10.661, 0.0], [0.0, 0.0, 30.215]], "at_a_height_of_-0.95_ang": ["Te 0.000 0.000 0.000", "C -1.791 -1.034 -0.295", "C -0.002 2.069 -0.295", "C 1.791 -1.036 -0.295", "C 0.000 0.000 2.261", "Si -0.001 1.791 -2.197", "Si 1.551 -0.896 -2.196", "Si -1.552 -0.896 -2.197", "Si 1.575 2.741 0.371", "Si 3.161 -0.006 0.371", "Si -1.586 -2.736 0.371", "Si 1.585 -2.737 0.371", "Si -3.162 -0.005 0.371", "Si -1.578 2.741 0.371", "C -1.552 0.895 -2.794", "C -0.001 -1.792 -2.794", "C 1.551 0.895 -2.794", "Si -1.551 -0.895 2.863", "Si -0.001 1.790 2.863", "Si 1.550 -0.896 2.863"], "at_the_reference": ["Te 0.000 0.000 0.000", "C 0.370 0.213 2.072", "C -1.475 1.236 -0.897", "C 0.333 -1.895 -0.896", "C 1.801 1.040 -0.746", "Si -1.259 -0.727 2.426", "Si -2.837 0.161 -0.128", "Si -1.279 -2.538 -0.128", "Si 1.861 -2.578 -0.135", "Si -1.302 2.900 -0.135", "Si 0.306 1.999 2.479", "Si 1.885 -0.735 2.479", "Si -1.313 1.083 -2.726", "Si 0.281 -1.678 -2.726", "C 0.249 0.144 -3.276", "C -1.239 -2.505 1.770", "C -2.789 0.179 1.770", "C -2.802 -1.618 -0.772", "Si 1.795 2.827 -0.110", "Si 3.346 0.140 -0.110", "Si 1.791 1.034 -2.656"]}, "run_times": ["r²SCAN relaxation of the perfect crystal, in the DFT code (8 atoms): 12 s on 8 vCPUs (AMD EPYC).", "r²SCAN relaxation of a fault, with single points of it and of the perfect crystal, in the DFT code (24 atoms): 23 s on 16 vCPUs (AMD EPYC).", "a search of a guest's sites and forms on the learned potential PET-MAD (288 atoms): 124 s on 16 vCPUs (Intel Xeon).", "r²SCAN runs of the wide cell without a guest, in the DFT code, 2 runs (288 atoms): 19 to 52 s each on 16 vCPUs (AMD EPYC).", "r²SCAN relaxation and single point of a guest at one site, in the DFT code, 42 runs (288 atoms): 311 to 628 s each on 16 vCPUs (AMD EPYC).", "HSE06 single points on r²SCAN's structures, in the DFT code (288 atoms): 61 s on one H200.", "PBEsol search for the perfect crystal's volume, in the DFT code (8 atoms): 4 s on 8 vCPUs (AMD EPYC).", "PBEsol single points on r²SCAN's structures, in the DFT code, 4 runs (288 atoms): 159 to 200 s each on 16 vCPUs (AMD EPYC)."]}